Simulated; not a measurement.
{"reaction": "Pt(C2Me2)(CO)3 → Pt(C2Me2)(CO)2 + CO", "what": "Loss of CO from (2-butyne)tricarbonylplatinum as a neutral molecule, in the gas", "ligands": {"C2Me2": "2-butyne", "CO": "carbonyl"}, "about": "Each species is calculated as one uncharged molecule in vacuum, in its lowest form found, whatever its form in a real solid, liquid or vapour. Molecules are chosen to fill series, and some have never been made.", "series": ["Loss of CO from Pt(CO)3Z (Z neutral) as a neutral molecule, in the gas"], "method": {"program": "The DFT code, in Gaussian basis sets, with all electrons and scalar relativity (X2C).", "structures": "Shapes, conformers and spins were searched with the learned potential OrbMol-v2. The lowest few of each spin were then relaxed in PBE0-D3(BJ), which also gave the harmonic vibrations. That used x2c-TZVPPall on C and H, and the energies' basis on other atoms."}, "no_result": "No intact minimum of Pt(C2Me2)(CO)3 was found: in PBE0-D3(BJ) it rearranged as it relaxed, with 1 C–Pt bond broken.", "run_times": ["search over shapes, conformers and spins, with the learned potential OrbMol-v2, 3 runs (2 to 17 atoms): 11 to 98 s each on 4 vCPUs (AMD EPYC, Intel Xeon).", "PBE0-D3(BJ) relaxations and vibrations, in the DFT code, 2 runs (15 to 17 atoms): 302 to 519 s each on 8 vCPUs (AMD EPYC).", "single points in four functionals, with PBE0's charges and bond orders, in the DFT code (15 atoms): 143 s on 8 vCPUs (AMD EPYC).", "PBE0-D3(BJ) relaxations and vibrations, in the DFT code (2 atoms): 6 s on 4 vCPUs (AMD EPYC).", "single points in four functionals, with PBE0's charges and bond orders, in the DFT code (2 atoms): 9 s on 4 vCPUs (AMD EPYC)."]}